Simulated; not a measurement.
{"series": "C at the (11-21)[1-100] symmetric tilt boundary of hcp metals", "what_changes": "the host", "about": "These values are gathered from the members' own records, and the series may have further members that aren't given here. A pair of members is compared in the methods that have both. The methods disagree on it if two put it in opposite orders, each by more than any stated margin, and it's otherwise too close to tell if one is within that margin. Signs are counted likewise. A percentage is null where the mean size is within the margin. Agreement between methods doesn't show that they're right.", "quantities": [{"quantity": "segregation energy, in eV: the guest's lowest form at the boundary less its lowest in the bulk, so negative where it's bound", "methods_and_checks": [{"for": ["Co"], "about": "In our tests on 14 cases in metals, twice the area moved the lowest segregation energy by 0.04 eV on average (6% of the mean size, and at most 0.20 eV), and the change in the work of separation by 0.05 eV on average (5% of the mean size, and at most 0.39 eV). Harder searches on other potentials found a form over 0.05 eV lower, in the bulk or at the boundary, in none of 40 random cases, and on the faces in 1 of 40. This sort missed its lab check, of segregation energies in metals. Differences between guests' enthalpies in one metal were off by 0.43 eV, or 139% of their measured size. The median of three of our higher-energy boundaries stood for a polycrystal. Ours is the lowest site's energy at 0 K, while a measurement is made hot, and averages over many sites."}, {"for": ["Ru"], "about": "r²SCAN relaxations, from a learned potential's search, with the other methods as single points on those structures, scaled to their own lattices. They're at 0 K, with one guest in a small periodic cell. In our tests on 14 cases in metals, twice the area moved the lowest segregation energy by 0.04 eV on average (6% of the mean size, and at most 0.20 eV), and the change in the work of separation by 0.05 eV on average (5% of the mean size, and at most 0.39 eV). Harder searches on other potentials found a form over 0.05 eV lower, in the bulk or at the boundary, in none of 40 random cases, and on the faces in 1 of 40. This sort missed its lab check, of segregation energies in metals. Differences between guests' enthalpies in one metal were off by 0.43 eV, or 139% of their measured size. The median of three of our higher-energy boundaries stood for a polycrystal. Ours is the lowest site's energy at 0 K, while a measurement is made hot, and averages over many sites."}], "members": [{"member": "Co"}, {"member": "Ru", "r²SCAN": -0.34, "PBEsol": -0.32, "RPBE": -0.3}]}, {"quantity": "change in the ideal work of separation, in eV for each guest, when the boundary is parted into two free faces, with the guest in its lowest form on or just under either face", "methods_and_checks": [{"for": ["Co"], "about": "In our tests on 14 cases in metals, twice the area moved the lowest segregation energy by 0.04 eV on average (6% of the mean size, and at most 0.20 eV), and the change in the work of separation by 0.05 eV on average (5% of the mean size, and at most 0.39 eV). Harder searches on other potentials found a form over 0.05 eV lower, in the bulk or at the boundary, in none of 40 random cases, and on the faces in 1 of 40. This sort passed its lab check, of the sign of a guest's effect on cohesion in metals. Most of those measurements are loose, and the size of the change is unchecked."}, {"for": ["Ru"], "about": "r²SCAN relaxations, from a learned potential's search, with the other methods as single points on those structures, scaled to their own lattices. They're at 0 K, with one guest in a small periodic cell. In our tests on 14 cases in metals, twice the area moved the lowest segregation energy by 0.04 eV on average (6% of the mean size, and at most 0.20 eV), and the change in the work of separation by 0.05 eV on average (5% of the mean size, and at most 0.39 eV). Harder searches on other potentials found a form over 0.05 eV lower, in the bulk or at the boundary, in none of 40 random cases, and on the faces in 1 of 40. This sort passed its lab check, of the sign of a guest's effect on cohesion in metals. Most of those measurements are loose, and the size of the change is unchecked."}], "members": [{"member": "Co"}, {"member": "Ru", "note": "In r²SCAN, on the faces, the cell without the guest is magnetic, which may be an artefact.", "r²SCAN": -1.38, "PBEsol": -1.34, "RPBE": -1.25}]}]}